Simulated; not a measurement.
{"formula": "ZrV6Sn6", "space_group": "P6/mmm", "property": "orbital make-up of the electronic states", "method": {"name": "r²SCAN, with Löwdin's projections of the states", "program": "our DFT code", "known_error": "In our tests on 61 crystals, our DFT code and VASP agreed within 0.05 eV on a centre and 1 point on a share nine times in ten, but another choice of orbitals often changes a share by 10 to 60% of itself, and typically moves a centre by 0.1 eV, or by 0.3 for an early metal's d and 0.7 for a metal's p."}, "notes": ["Our DFT code projects the states on free atoms' orbitals, made orthogonal by Löwdin's method, and our own script averages over energy, so counts and shares are approximate.", "A shell's centre is the mean energy of the middle 80% of its filled states, over all its element's atoms, and its marks are the means around their 10% and 90% points. Its count includes its share of the bonds, so a formally empty shell has one too.", "Energies are from the Fermi level, and states are counted down to −17 eV. A shell may have gaps between its marks, so its centre is a mean and needn't be a level. Weight in a distant band can pull a mark far out, and the centre too.", "Densities of states are of both spins, and are converged to about 5%, except beside narrow peaks and in dips. Those at the Fermi level are averaged over about 0.1 eV, so beside a steep edge they take in its tail.", "The rest of the states lies in shells that aren't named, such as most elements' outer s, or in no orbital, as between the atoms. Most metals' empty p shells aren't projected on, so their neighbours' counts and shares take in part of that weight.", "These states are calculated without spin–orbit coupling, which would split Sn 5p."], "caution": "The crystal's structure or ground state is in some doubt; see the notes after the results.", "structure": {"cell": {"a": 5.461, "c": 9.196}, "sites": [["Zr", "1a", 0, 0, 0], ["V", "6i", 0.5, 0, 0.2469], ["Sn", "2c", "1/3", "2/3", 0], ["Sn", "2d", "1/3", "2/3", 0.5], ["Sn", "2e", 0, 0, 0.3279]], "relaxed_in": "r²SCAN", "starting_structure": "a guess, made by putting other elements into another crystal's structure, and relaxing or resizing it with learned potentials"}, "values": {"filled_shells": {"Zr 4d": {"electrons_per_atom": 3.2, "centre_eV": -2.0, "lower_mark_eV": -5.9, "upper_mark_eV": -0.5}, "V 3d": {"electrons_per_atom": 4.0, "centre_eV": -1.66, "lower_mark_eV": -3.9, "upper_mark_eV": -0.5}, "Sn 5s": {"electrons_per_atom": 1.4, "centre_eV": -7.83, "lower_mark_eV": -10.1, "upper_mark_eV": -3.8}, "Sn 5p": {"electrons_per_atom": 2.9, "centre_eV": -3.2, "lower_mark_eV": -6.9, "upper_mark_eV": -1.2}}, "states_at_the_fermi_level_per_eV_per_atom": 0.41, "mean_states_per_eV_per_atom_in_ranges_from_the_fermi_level": {"−1.5 to 0 eV": 0.84, "−0.3 to 0 eV": 0.46, "0 to 0.3 eV": 0.43, "0 to 1.5 eV": 0.95}, "shares_at_the_fermi_level_percent": {"V 3d": 75, "Sn 5p": 11, "Zr 4d": 9, "Sn 5s": 1, "the rest": 5}, "states_at_the_fermi_level_per_eV_per_atom_of_its_element": {"Zr 4d": 0.45, "V 3d": 0.66, "Sn 5s": 0.008, "Sn 5p": 0.096}}, "ground_state": {"method": "r²SCAN", "program": "our DFT code", "energy_above_hull_meV_per_atom": 0, "magnetic_order": "ferrimagnetic"}, "notes_on_the_results": {"notes": ["Within 1.5 eV of the Fermi level the density of states, per eV and atom and averaged over about 0.1 eV, is highest (1.49) at +1.35 eV. Within 1.5 eV of the Fermi level it is lowest (0.39) at +0.05 eV.", "The remaining notes are on the crystal's structure and ground state.", "Only some starts reach its moments, and DFT often gives such a metal moments that the real one lacks, so this one's may not be real.", "In its magnetic order, a distortion strains the crystal by up to 0.3%, which is averaged out in the structure that is given."]}, "run_times": {"this_property": ["Our DFT code, r²SCAN single point with density of states (13 atoms, 256 k-points, 1,372-point k-mesh for the density of states, spin-polarised): 90 s on 16 vCPUs (AMD EPYC)."]}}